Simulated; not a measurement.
{"formula": "BiNb3(PO4)6", "space_group": "R3", "property": "elastic stiffness", "method": {"name": "r²SCAN, from the stresses under strains of about 1% with the atoms relaxed, at 0 K", "program": "dft", "known_error": "In our tests of r²SCAN on semiconductors and insulators without moments, the bulk modulus was typically 6% from the measured one (167 crystals), and the shear modulus 4%, mostly too high (57)."}, "notes": ["The constants are the independent ones, in Voigt's notation, with x along a and y in the plane of a and b.", "The first three moduli are a polycrystal's, as Hill's means of Reuss's and Voigt's bounds, and they give the sound speeds and the Debye temperature. The hydrostatic bulk modulus is a single crystal's, in the limit of zero pressure. The minimum conductivity is Cahill's estimate of what vibrations alone would carry in the same solid fully disordered, at high temperature, and isn't the crystal's.", "An elastically stable crystal can still have unstable vibrations.", "The values leave out spin–orbit coupling."], "structure": {"cell": {"a": 8.758, "c": 22.459}, "sites": [["Bi", "3a", 0, 0, -0.0001], ["Nb", "3a", 0, 0, 0.2231], ["Nb", "3a", 0, 0, 0.5047], ["Nb", "3a", 0, 0, 0.7228], ["P", "9b", 0.0457, 0.3791, 0.7817], ["P", "9b", 0.0783, 0.6922, 0.2803], ["O", "9b", 0.0231, 0.2037, 0.4608], ["O", "9b", 0.021, 0.8328, 0.2747], ["O", "9b", 0.0599, 0.2111, 0.7702], ["O", "9b", 0.0666, 0.2326, 0.0628], ["O", "9b", 0.1579, 0.7494, 0.6148], ["O", "9b", 0.1577, 0.4712, 0.8376], ["O", "9b", 0.1907, 0.7202, 0.2248], ["O", "9b", 0.1959, 0.7358, 0.3363]], "relaxed_in": "r²SCAN", "starting_structure": "a guess, made by putting other elements into another crystal's structure, and relaxing or resizing it with learned potentials"}, "values": {"bulk_modulus_GPa": 55.8, "shear_modulus_GPa": 33.0, "young_modulus_GPa": 82.7, "poisson_ratio": 0.25, "elastically_stable": true, "elastic_constants_GPa": {"C11": 104, "C12": 30.5, "C13": 41.4, "C33": 70.8, "C44": 45.0, "C14": -14.8, "C15": 1.3}, "density_g_per_cm3": 3.53, "hydrostatic_bulk_modulus_GPa": 55.3, "bulk_modulus_bounds_GPa": [55.3, 56.2], "shear_modulus_bounds_GPa": [29.6, 36.5], "universal_anisotropy_index": 1.2, "bulk_over_shear_modulus": 1.69, "young_moduli_along_x_y_z_GPa": [73.6, 73.6, 45.4], "linear_compressibilities_along_x_y_z_per_TPa": [4.8, 4.8, 8.51], "longitudinal_sound_speed_km_per_s": 5.32, "transverse_sound_speed_km_per_s": 3.06, "mean_sound_speed_km_per_s": 3.4, "debye_temperature_K": 413, "minimum_lattice_thermal_conductivity_W_per_m_K": 1.1}, "ground_state": {"method": "r²SCAN", "program": "dft", "energy_above_hull_meV_per_atom": 0, "magnetic_order": "none"}, "notes_on_the_results": {"notes": ["The remaining notes are on the crystal's structure and ground state.", "Without spin–orbit coupling, a wide gap in r²SCAN of an oxide of Bi is typically within about 10% of the measured edge of absorption."]}, "run_times": {"this_property": ["r²SCAN relaxation in a fixed cell for the elastic constants, 5 runs (34 atoms, 50 k-points): from 18 s (2 steps) to 87 s (7 steps) on 16 vCPUs (AMD EPYC), summing to 6.0 min."]}}